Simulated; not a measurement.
{"formula": "La3AgSiTe7", "space_group": "P6_3", "property": "orbital make-up of the electronic states", "method": {"name": "r²SCAN+rVV10, with Löwdin's projections of the states", "program": "our DFT code", "known_error": "In our tests on 61 crystals, our DFT code and VASP agreed within 0.05 eV on a centre and 1 point on a share nine times in ten, but another choice of orbitals often changes a share by 10 to 60% of itself, and typically moves a centre by 0.1 eV, or by 0.3 for an early metal's d and 0.7 for a metal's p."}, "notes": ["Our DFT code projects the states on free atoms' orbitals, made orthogonal by Löwdin's method, and our own script averages over energy, so counts and shares are approximate.", "A shell's centre is the mean energy of the middle 80% of its filled states, over all its element's atoms, and its marks are the means around their 10% and 90% points. Its count includes its share of the bonds, so a formally empty shell has one too.", "Energies are from the valence-band top, and states are counted down to −12 eV, or −17 for La 5d, Si 3p, Te 5s and Te 5p. A shell may have gaps between its marks, so its centre is a mean and needn't be a level. Weight in a distant band can pull a mark far out, and the centre too.", "The shares of the highest filled and the lowest empty state are means over any states that are degenerate with them. Those within 0.3 eV can differ, since a flatter band nearby can outweigh that state.", "The rest of the states lies in shells that aren't named, such as most elements' outer s, or in no orbital, as between the atoms. Most metals' empty p shells aren't projected on, so their neighbours' counts and shares take in part of that weight.", "The d shell of La is wide enough to take in part of the neighbours' states, so its weight in the filled states can be too high.", "The f shell of La is empty in the free atom, so its count is mixed in from other states, and its weight in the filled states depends much on the projection.", "r²SCAN puts the empty f levels of La too low, so their share of the lowest empty states can be too high.", "These states are calculated without spin–orbit coupling, which would split Te 5p.", "The remaining notes are on the crystal's structure and ground state.", "r²SCAN+rVV10 puts Cu's and Ag's filled d levels too high, so such a compound's gap is typically 0.6 to 1.1 eV too narrow, and can close.", "With spin–orbit coupling a gap in r²SCAN+rVV10 is usually too narrow, so it needn't be nearer the real one than the gap without."], "caution": "The crystal's structure or ground state is in some doubt; see the notes after the results.", "values": {"filled_shells": {"Ag 4d": {"electrons_per_atom": 9.8, "centre_eV": -4.19, "lower_mark_eV": -4.6, "upper_mark_eV": -2.6}, "La 5d": {"electrons_per_atom": 1.9, "centre_eV": null, "lower_mark_eV": null, "upper_mark_eV": -0.9}, "La 4f": {"electrons_per_atom": 0.2, "centre_eV": -1.27, "lower_mark_eV": -3.9, "upper_mark_eV": -0.4}, "Si 3p": {"electrons_per_atom": 2.5, "centre_eV": null, "lower_mark_eV": null, "upper_mark_eV": -1.9}, "Te 5s": {"electrons_per_atom": 1.7, "centre_eV": -10.73, "lower_mark_eV": -11.6, "upper_mark_eV": -8.0}, "Te 5p": {"electrons_per_atom": 4.4, "centre_eV": -2.18, "lower_mark_eV": -4.3, "upper_mark_eV": -0.6}}, "shares_within_0.3_eV_of_the_valence_band_top_percent": {"Te 5p": 81, "La 5d": 7, "La 4f": 5, "Ag 4d": 3, "Si 3p": 1, "Te 5s": 1, "the rest": 3}, "shares_within_0.3_eV_of_the_conduction_band_bottom_percent": {"La 5d": 40, "Te 5p": 21, "La 4f": 13, "Te 5s": 3, "Si 3p": 2, "the rest": 20}, "shares_of_the_highest_filled_state_percent": {"Te 5p": 82, "La 4f": 6, "La 5d": 5, "Ag 4d": 3, "Si 3p": 1, "Te 5s": 1, "the rest": 3}, "shares_of_the_lowest_empty_state_percent": {"Te 5p": 34, "La 5d": 14, "La 4f": 13, "Te 5s": 3, "Si 3p": 1, "the rest": 35}}, "structure": {"cell": {"a": 11.551, "c": 6.553}, "sites": [["Ag", "2a", 0, 0, 0], ["La", "6c", 0.1283, 0.3562, 0.0327], ["Si", "2b", "1/3", "2/3", 0.6221], ["Te", "2b", "1/3", "2/3", 0.2425], ["Te", "6c", 0.0962, 0.2672, 0.5195], ["Te", "6c", 0.1027, 0.5823, 0.7731]], "relaxed_in": "r²SCAN+rVV10", "starting_structure": "a guess, made by putting other elements into another crystal's structure, and relaxing or resizing it with learned potentials"}, "ground_state": {"method": "r²SCAN+rVV10", "program": "our DFT code", "energy_above_hull_meV_per_atom": 0, "magnetic_order": "none"}, "notes_on_the_results": {"notes": ["Part of La 5d lies far down, among the s bands, which pull its lower mark down to −8.9 eV, and can pull its centre too, which comes out at −2.67 eV, so neither is given as a value.", "Part of Si 3p lies far down, among the s bands, which pull its lower mark down to −10.9 eV, and can pull its centre too, which comes out at −5.01 eV, so neither is given as a value.", "The remaining notes are on the crystal's structure and ground state.", "The ground state's band edges weren't searched for again with spin–orbit coupling, so its gap with that may be too wide."]}, "run_times": {"this_property": ["Our DFT code, r²SCAN+rVV10 single point with density of states (24 atoms, 36 k-points, 324-point k-mesh for the density of states): 2.0 min on 16 vCPUs (AMD EPYC)."]}}